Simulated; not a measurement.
{"formula": "Sr3Ir2H12", "space_group": "P-3m1", "property": "elastic stiffness", "method": {"name": "r²SCAN, from the stresses under strains of about 1% with the atoms relaxed, at 0 K", "program": "dft", "known_error": "In our tests of r²SCAN on semiconductors and insulators without moments, the bulk modulus was typically 6% from the measured one (167 crystals), and the shear modulus 4%, mostly too high (57)."}, "notes": ["The constants are the independent ones, in Voigt's notation, with x along a and y in the plane of a and b.", "The first three moduli are a polycrystal's, as Hill's means of Reuss's and Voigt's bounds, and they give the sound speeds and the Debye temperature. The hydrostatic bulk modulus is a single crystal's, in the limit of zero pressure. The minimum conductivity is Cahill's estimate of what vibrations alone would carry in the same solid fully disordered, at high temperature, and isn't the crystal's.", "An elastically stable crystal can still have unstable vibrations.", "The values leave out spin–orbit coupling.", "The remaining notes are on the crystal's structure and ground state.", "The gap in r²SCAN is typically 20 to 30% too narrow, by our tests.", "With spin–orbit coupling a gap in r²SCAN is usually too narrow, so it needn't be nearer the real one than the gap without."], "values": {"bulk_modulus_GPa": 44.0, "shear_modulus_GPa": 18.9, "young_modulus_GPa": 49.5, "poisson_ratio": 0.31, "elastically_stable": true, "elastic_constants_GPa": {"C11": 80.8, "C12": 34.7, "C13": 22.5, "C33": 76.5, "C44": 15.3, "C14": -8.3}, "density_g_per_cm3": 5.52, "hydrostatic_bulk_modulus_GPa": 43.8, "bulk_modulus_bounds_GPa": [43.8, 44.2], "shear_modulus_bounds_GPa": [16.4, 21.3], "universal_anisotropy_index": 1.5, "bulk_over_shear_modulus": 2.33, "young_moduli_along_x_y_z_GPa": [54.4, 54.4, 67.7], "linear_compressibilities_along_x_y_z_per_TPa": [6.9, 6.9, 9.01], "longitudinal_sound_speed_km_per_s": 3.54, "transverse_sound_speed_km_per_s": 1.85, "mean_sound_speed_km_per_s": 2.07, "debye_temperature_K": 272, "minimum_lattice_thermal_conductivity_W_per_m_K": 0.78}, "structure": {"cell": {"a": 5.191, "c": 8.509}, "sites": [["Sr", "1a", 0, 0, 0], ["Sr", "2d", "1/3", "2/3", 0.3609], ["Ir", "2d", "1/3", "2/3", 0.7528], ["H", "6i", 0.1798, 0.8202, 0.641], ["H", "6i", 0.4809, 0.5191, 0.87]], "relaxed_in": "r²SCAN", "starting_structure": "a guess, made by putting other elements into another crystal's structure, and relaxing or resizing it with learned potentials"}, "ground_state": {"method": "r²SCAN", "program": "dft", "energy_above_hull_meV_per_atom": 0, "magnetic_order": "none"}, "run_times": {"this_property": ["r²SCAN relaxation in a fixed cell for the elastic constants, 5 runs (17 atoms, 144 k-points): from 8 s (4 steps) to 16 s (5 steps) on 16 vCPUs (Intel Xeon), summing to 66 s."]}}